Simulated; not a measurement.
{"series": "Core-level shifts of Zn in silicon", "what_changes": "its site, its partner and the charge", "about": "These values are gathered from the members' own records, and the series may have further members that aren't given here. A pair of members is compared in the methods that have both. The methods disagree on it if two put it in opposite orders, each by more than any stated margin, and it's otherwise too close to tell if one is within that margin. Signs are counted likewise. A percentage is null where the mean size is within the margin. Agreement between methods doesn't show that they're right.", "quantities": [{"quantity": "its Zn 2p shift, against the line of Zn_Si(-2) in the same crystal, in eV", "methods_and_checks": ["Each is a ΔSCF shift in VASP, with a whole core hole, on r²SCAN's structure in a cell of 216 sites, and is positive for a higher binding energy. A small v is a vacancy. This method missed its lab check: r²SCAN's shifts of hosts' atoms were a mean 56% off those measured for the same bonds at surfaces, at interfaces and in films, mostly too large at charged defects and too small at neutral ones, and its shifts of guests were 89% off. That of Si–H in silicon had the wrong sign, and no metal's line was checked. With one k-point, atoms that should be alike beside a deep defect in silicon can differ in their places and shifts, and the most shifted of them is the one given. "], "members": [{"member": "Al_Si–Zn_Si(-1)", "note": "The Zn has 3 Si at 2.32 to 2.33 Å and 1 Al at 2.75 Å. With the hole the far atoms feel only part of the charge that they do of a hole in the perfect crystal (74% in r²SCAN and 68% in PBEsol). So some charge may have fallen towards that hole, or another final state may lie close by, and this shift is less sure.", "r²SCAN": 1.01, "HSE06": 1.13, "PBEsol": 0.86}, {"member": "As_Si–Zn_Si(-1)", "note": "The Zn has 3 Si at 2.34 Å and 1 As at 2.46 Å.", "r²SCAN": 0.53, "HSE06": 0.56, "PBEsol": 0.48}, {"member": "B_Si–Zn_Si(-1)", "note": "The Zn has 3 Si at 2.33 Å and 1 B at 2.98 Å. With the hole the far atoms feel only part of the charge that they do of a hole in the perfect crystal (74% in r²SCAN and 69% in PBEsol). So some charge may have fallen towards that hole, or another final state may lie close by, and this shift is less sure.", "r²SCAN": 0.84, "HSE06": 0.93, "PBEsol": 0.68}, {"member": "Bi_Si–Zn_Si(-1)", "note": "The Zn has 3 Si at 2.32 Å and 1 Bi at 2.65 Å.", "r²SCAN": 0.66, "HSE06": 0.67, "PBEsol": 0.59}, {"member": "C_Si–Zn_Si(-2)", "note": "The Zn has 1 C at 2.17 Å and 3 Si at 2.41 to 2.42 Å.", "r²SCAN": 0.15, "HSE06": 0.17, "PBEsol": 0.11}, {"member": "Ga_Si–Zn_Si(-1)", "note": "The Zn has 3 Si at 2.32 Å and 1 Ga at 2.88 Å.", "r²SCAN": 0.94, "HSE06": 1.04, "PBEsol": 0.78}, {"member": "Ge_Si–Zn_Si(-2)", "note": "The Zn has 3 Si at 2.33 to 2.34 Å and 1 Ge at 2.39 Å.", "r²SCAN": 0.0, "HSE06": 0.0, "PBEsol": 0.0}, {"member": "In_Si–Zn_Si(-1)", "note": "The Zn has 3 Si at 2.32 Å and 1 In at 2.85 Å. With the hole the far atoms feel only part of the charge that they do of a hole in the perfect crystal (75% in PBEsol). So some charge may have fallen towards that hole, or another final state may lie close by, and this shift is less sure.", "r²SCAN": 1.04, "HSE06": 1.12, "PBEsol": 0.87}, {"member": "N_Si–Zn_Si(-1)", "note": "The Zn has 3 Si at 2.34 Å and 1 N at 2.90 Å.", "r²SCAN": 0.9, "HSE06": 0.94, "PBEsol": 0.76}, {"member": "Pt_Si–Zn_Si(0)", "note": "The Zn has 3 Si at 2.35 Å and 1 Pt at 2.48 Å.", "r²SCAN": 1.25, "HSE06": 1.33, "PBEsol": 1.1}, {"member": "S_Si–Zn_Si(0)", "note": "The Zn has 3 Si at 2.34 Å and 1 S at 2.61 Å.", "r²SCAN": 1.05, "HSE06": 1.08, "PBEsol": 0.93}, {"member": "Sb_Si–Zn_Si(-1)", "note": "The Zn has 3 Si at 2.32 Å and 1 Sb at 2.57 Å.", "r²SCAN": 0.55, "HSE06": 0.57, "PBEsol": 0.5}, {"member": "Se_Si–Zn_Si(0)", "note": "The Zn has 3 Si at 2.33 Å and 1 Se at 2.63 Å.", "r²SCAN": 1.02, "HSE06": 1.05, "PBEsol": 0.92}, {"member": "Sn_Si–Zn_Si(-2)", "note": "The Zn has 3 Si at 2.31 to 2.32 Å and 1 Sn at 2.52 Å.", "r²SCAN": 0.04, "HSE06": 0.05, "PBEsol": 0.04}, {"member": "Te_Si–Zn_Si(0)", "note": "The Zn has 3 Si at 2.32 Å and 1 Te at 2.67 Å.", "r²SCAN": 1.03, "HSE06": 1.05, "PBEsol": 0.93}, {"member": "Zn_Si–Cu_i(-1)", "note": "The Zn has 4 Si at 2.27 to 2.44 Å and 1 Cu at 2.30 Å.", "r²SCAN": 0.7, "HSE06": 0.72, "PBEsol": 0.65}, {"member": "Zn_Si–F_i(-1)", "note": "The Zn has 1 F at 2.06 Å and 3 Si at 2.31 to 2.33 Å.", "r²SCAN": 0.59, "HSE06": 0.59, "PBEsol": 0.5}, {"member": "Zn_Si–H_i(-1)", "note": "The Zn has 1 H at 1.72 Å and 3 Si at 2.31 to 2.34 Å.", "r²SCAN": 0.77, "HSE06": 0.79, "PBEsol": 0.69}, {"member": "Zn_Si–Li_i(-1)", "note": "The Zn has 4 Si at 2.30 to 2.40 Å and 1 Li at 2.33 Å.", "r²SCAN": 0.58, "HSE06": 0.6, "PBEsol": 0.53}, {"member": "Zn_Si–Na_i(-1)", "note": "The Zn has 4 Si at 2.28 to 2.45 Å and 1 Na at 2.46 Å.", "r²SCAN": 0.49, "HSE06": 0.53, "PBEsol": 0.45}, {"member": "Zn_Si–O_i(0)", "note": "The Zn has 1 O at 2.05 Å and 2 Si at 2.27 Å.", "r²SCAN": 1.62, "HSE06": 1.66, "PBEsol": 1.38}, {"member": "Zn_Si–Zn_Si(-2)", "note": "The Zn has 3 Si at 2.33 Å and 1 Zn at 2.88 Å.", "r²SCAN": 0.68, "HSE06": 0.74, "PBEsol": 0.53}, {"member": "Zn_Si–v_Si(0)", "note": "The Zn has 6 Si at 2.75 Å. With the hole the far atoms feel only part of the charge that they do of a hole in the perfect crystal (54% in r²SCAN and 53% in PBEsol). So some charge may have fallen towards that hole, or another final state may lie close by, and this shift is less sure.", "r²SCAN": 1.43, "HSE06": 1.6, "PBEsol": 1.21}, {"member": "Zn_i(0)", "note": "The Zn has 10 Si at 2.45 to 2.77 Å.", "r²SCAN": 1.73, "HSE06": 1.76, "PBEsol": 1.58}], "agreement": {"margin": 0.1, "all methods": {"on_each_member's_sign": {"agree": 22, "disagree": 0, "too_close_to_tell": 2}, "on_each_pair's_order": {"agree": 224, "disagree": 0, "too_close_to_tell": 52}}, "HSE06 against r²SCAN": {"on_each_member's_sign": {"agree": 22, "disagree": 0, "too_close_to_tell": 2}, "on_each_pair's_order": {"agree": 234, "disagree": 0, "too_close_to_tell": 42}, "mean_difference": 0.045, "mean_absolute_difference_as_percent_of_the_mean_size": 5.5, "mean_absolute_difference_in_changes_between_members_as_percent_of_their_mean_size": 8.7}, "PBEsol against r²SCAN": {"on_each_member's_sign": {"agree": 22, "disagree": 0, "too_close_to_tell": 2}, "on_each_pair's_order": {"agree": 227, "disagree": 0, "too_close_to_tell": 49}, "mean_difference": -0.105, "mean_absolute_difference_as_percent_of_the_mean_size": 12.9, "mean_absolute_difference_in_changes_between_members_as_percent_of_their_mean_size": 14.9}}}]}